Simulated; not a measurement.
{"property": "ideal shear strength", "host": "SiC", "host_structure": "wurtzite", "load": "shear on (0 0 0 1) along [2 -1 -1 0]", "series": ["Ideal strengths of wurtzite SiC", "The ideal strength of wurtzite crystals in shear on (0 0 0 1) along [2 -1 -1 0]"], "definition": "The crystal's (0 0 0 1) planes, whose normal is z, are sheared evenly towards [2 -1 -1 0], which is x, with its atoms and the other five stresses relaxed. The ideal strength is the first peak of the true stress against the engineering strain, along a path that keeps the cell's periodicity and the symmetry that the load leaves. It is an upper bound for a crystal with no defects, and real ones usually fail far below it.", "method": "r²SCAN, PBEsol and RPBE each relaxed the crystal and followed its own path, in VASP 6.6.1 (a patched build), in a cell of 4 atoms with 3,000 k-points and Gaussian smearing of 0.1 eV. All values are from plane waves to 600 eV and the PAW datasets Si and C_GW_new. Stresses were corrected for the basis's Pulay stress. An optimiser of ours relaxed whatever the load's symmetry leaves free, until what was left should change the stress by about 1% or 0.02 GPa, though a point, even the peak, can be some 6% high where the crystal is about to give way. The highest point was then nudged, within that symmetry, and relaxed again more tightly. A fall of under 2% or 0.03 GPa isn't counted as a peak. The peak is the highest calculated point, so its strain can be off by half a step, and its stress can be about 2% low. HSE06 is a single point at r²SCAN's peak, on 192 k-points. Its stress is the slope of its energy along that path, with r²SCAN's change to the finer mesh added, so it only estimates its own peak. The runs had no spin, and at the highest stress a start from parallel moments found no lower state. r²SCAN's path was tested near its highest stress, and further back if it was unstable there. The test took the phonons by finite displacements (Phonopy), at the 8 wavevectors of a supercell of 32 atoms with 81 k-points, and long waves in every direction from the elastic constants under that stress. It misses instabilities at other wavevectors, and any that has healed by that strain. Wavevectors are in the conventional cell's reciprocal vectors. Gaps are those on the k-mesh. There is no spin–orbit coupling, zero-point motion or temperature.", "known_errors": "On the cases calculated so far, the main method missed its check against published measurements, most of them taken from abstracts or at second hand: a crystal's lowest limit in shear differed from the stress at an indenter's first pop-in by 38% (1.9 GPa) at the median of 22 crystals, and was the higher in 12, and the order was right in 83% of the pairs whose measurements differ by over 30%. In a sample of cases, a finer k-mesh with less smearing moved most peaks by under 1%, but several metals' by up to 7%. Where a curve pauses, the mesh can also decide whether that pause counts as the first peak, and so change the value severalfold. Single points in a second code, our DFT code, on the same structures gave most peak stresses within 2%, and all over 1 GPa within 6%. Where PBEsol's peak was estimated in the same way as HSE06's, as a test, it missed that functional's own by 1% at the median, but by over 10% in a few cases.", "peak_stress_GPa": {"r2SCAN": 35.7, "PBEsol": 30.6, "RPBE": 31.2, "HSE06": 35.1}, "agreement": "The methods span 5.1 GPa, or 15% of their mean size.", "strain_at_the_peak_percent": {"r2SCAN": 31.5, "PBEsol": 31.5, "RPBE": 31.5}, "how_the_path_ends": {"r2SCAN, PBEsol and RPBE": "The stress passes through a smooth peak."}, "earlier_instability": "In r²SCAN no tested phonon or long wave is clearly unstable at a strain of 28.0%, where the stress is 97% of its highest.", "peak_stress_over_modulus_under_this_load_r2SCAN": 0.215, "unstrained_crystal": {"space_group": "P6_3mc (186)", "conventional_cell_to_which_the_indices_refer": {"r2SCAN": {"a_ang": 3.074, "c_ang": 5.047, "gamma": 120.0}, "PBEsol": {"a_ang": 3.078, "c_ang": 5.051, "gamma": 120.0}, "RPBE": {"a_ang": 3.105, "c_ang": 5.096, "gamma": 120.0}}, "modulus_under_this_load_from_the_elastic_constants_r2SCAN_GPa": 166, "the_same_from_a_parabola_through_the_path's_first_three_points_r2SCAN_GPa": 166, "structure_r2SCAN": {"cell_ang": [[3.074, 0.0, 0.0], [-1.537, 2.662, 0.0], [0.0, 0.0, 5.047]], "atoms_ang": ["Si 0.000 1.775 0.003", "Si 1.537 0.887 2.526", "C 0.000 1.775 1.900", "C 1.537 0.887 4.423"]}}, "path_r2SCAN": {"columns": ["strain_percent", "stress_GPa", "energy_meV_per_atom", "volume_change_percent", "strain_along_z_percent", "the_Si–C_bond_that_stretches_most_ang", "gap_eV"], "rows": ["0.0 | 0.0 | 0.0 | 0.0 | 0.0 | 1.882 | 2.65", "1.4 | 2.32 | 1.0 | 0.0 | 0.0 | 1.886 | 2.63", "3.5 | 5.78 | 6.5 | 0.0 | 0.0 | 1.893 | 2.56", "7.0 | 11.4 | 26.0 | 0.0 | 0.1 | 1.904 | 2.44", "10.5 | 16.7 | 57.9 | -0.1 | 0.2 | 1.916 | 2.33", "14.0 | 21.6 | 101.7 | -0.2 | 0.2 | 1.929 | 2.25", "17.5 | 25.9 | 156.2 | -0.4 | 0.3 | 1.942 | 1.99", "21.0 | 29.6 | 220.4 | -0.6 | 0.4 | 1.955 | 1.65", "24.5 | 32.6 | 292.6 | -0.8 | 0.5 | 1.968 | 1.35", "28.0 | 34.7 | 371.0 | -1.2 | 0.5 | 1.98 | 0.93", "31.5 | 35.7 | 453.8 | -1.7 | 0.5 | 1.988 | 0.45", "35.0 | 35.5 | 537.8 | -2.2 | 0.5 | 1.995 | 0.0", "38.5 | 33.2 | 619.6 | -3.0 | 0.3 | 1.993 | 0.0"]}, "tests_of_stability_r2SCAN": {"columns": ["strain_percent", "lowest_phonon", "stiffness_of_the_softest_long_wave_GPa"], "rows": ["28.0 | 3.79 THz at q = (0, 0, 0.5) | 44.3"]}, "path_PBEsol_strain_percent_and_stress_GPa": "0.0 0.0; 1.4 2.1; 3.5 5.22; 7.0 10.3; 10.5 15.0; 14.0 19.4; 17.5 23.2; 21.0 26.4; 24.5 28.8; 28.0 30.3; 31.5 30.6; 35.0 29.7", "path_RPBE_strain_percent_and_stress_GPa": "0.0 0.0; 1.4 2.1; 3.5 5.22; 7.0 10.3; 10.5 15.1; 14.0 19.4; 17.5 23.3; 21.0 26.5; 24.5 28.9; 28.0 30.6; 31.5 31.2; 35.0 30.7; 38.5 28.0", "at_the_highest_stress_r2SCAN": {"space_group": "Cc (9)", "stresses_xx_yy_zz_yz_xz_xy_GPa_tension_positive": [0.04, 0.02, -0.05, 0.0, 35.7, 0.0], "bonds_in_the_cell_with_their_lengths_unstrained_and_here_ang": ["2 Si–C: 1.88 to 1.99", "2 Si–C: 1.90 to 1.98", "2 Si–C: 1.88 to 1.86", "2 Si–C: 1.88 to 1.82"], "structure": {"cell_ang": [[2.959, 0.0, 0.0], [-1.48, 2.705, 0.0], [1.59, 0.0, 5.073]], "atoms_ang": ["Si -0.045 1.790 0.031", "Si 2.230 0.915 2.568", "C 0.644 1.898 1.881", "C 2.919 0.807 4.417"]}}, "gaps_there_on_HSE06's_mesh_eV": {"HSE06": 1.3, "r2SCAN": 0.76}, "run_times": ["r²SCAN relaxation of the crystal, in VASP (4 atoms): 147 s on 16 vCPUs (AMD EPYC).", "r²SCAN relaxations along the path, in VASP (4 atoms): 1,097 s on 16 vCPUs (AMD EPYC).", "r²SCAN single point at the peak, and a trial of moments, in VASP (4 atoms): 242 s on 16 vCPUs (AMD EPYC).", "HSE06 single point at the peak, in VASP (4 atoms): 109 s on 32 vCPUs (AMD EPYC).", "r²SCAN single point at the peak, in VASP (4 atoms): 23 s on 16 vCPUs (AMD EPYC).", "r²SCAN phonons and stiffness of the unstrained crystal, in VASP (32 atoms): 774 s on 32 vCPUs (Intel Xeon).", "r²SCAN phonons and stiffness of the strained crystal, in VASP (32 atoms): 1,721 s on 32 vCPUs (Intel Xeon).", "PBEsol relaxation of the crystal, in VASP (4 atoms): 32 s on 16 vCPUs (AMD EPYC).", "PBEsol relaxations along the path, in VASP (4 atoms): 494 s on 16 vCPUs (AMD EPYC).", "RPBE relaxation of the crystal, in VASP (4 atoms): 30 s on 16 vCPUs (AMD EPYC).", "RPBE relaxations along the path, in VASP (4 atoms): 414 s on 16 vCPUs (Intel Xeon)."]}